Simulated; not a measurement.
{"series": "Pairs of Mg on a site of Ga with a defect on a site of Ga in β-Ga2O3, at the charge +1", "what_changes": "the partner", "about": "These values are gathered from the members' own records, and the series may have further members that aren't given here. A pair of members is compared in the methods that have both. The methods disagree on it if two put it in opposite orders, each by more than any stated margin, and it's otherwise too close to tell if one is within that margin. Signs are counted likewise. A percentage is null where the mean size is within the margin. Agreement between methods doesn't show that they're right.", "quantities": [{"quantity": "the relaxation volume with the Fermi level tied to the conduction band's edge, in Å³", "methods_and_checks": ["Plane-wave PAW DFT, from supercells' stresses, with each method on its own lattice. Against measurements, and as a share of their mean size, HSE06 missed the volumes of 12 dopants in Si, Ge, GaAs and diamond by 20% on average, the pressure shifts of 16 levels in Si, Ge, GaAs and InP by 19%, and the traceless dipoles of 6 defects in Si and diamond by 26%, with every clear sign right. Most of those levels' shifts are largely the band's own. No other host was checked, and so no oxide or nitride."], "members": [{"member": "Al on a site of Ga", "HSE06": 9.2, "DD-r²SCAN": 9.4, "HSEsol": 8.8}, {"member": "Fe on a site of Ga", "HSE06": 6.5, "DD-r²SCAN": 6.6, "r²SCAN": 6.0}, {"member": "Ge on a site of Ga", "HSE06": 10.9, "DD-r²SCAN": 10.6, "HSEsol": 10.6}, {"member": "Hf on a site of Ga", "HSE06": 19.3, "DD-r²SCAN": 19.2, "HSEsol": 18.6}, {"member": "Si on a site of Ga", "HSE06": 6.8, "DD-r²SCAN": 6.7, "HSEsol": 6.5}, {"member": "Sn on a site of Ga", "HSE06": 17.4, "DD-r²SCAN": 17.1, "HSEsol": 16.8}], "agreement": {"margin": 0.7, "all methods": {"on_each_member's_sign": {"agree": 6, "disagree": 0}, "on_each_pair's_order": {"agree": 14, "disagree": 0, "too_close_to_tell": 1}}, "DD-r²SCAN against HSE06": {"on_each_member's_sign": {"agree": 6, "disagree": 0}, "on_each_pair's_order": {"agree": 14, "disagree": 0, "too_close_to_tell": 1}, "mean_difference": -0.0833, "mean_absolute_difference_as_percent_of_the_mean_size": 1.6, "mean_absolute_difference_in_changes_between_members_as_percent_of_their_mean_size": 3.8}, "HSEsol against HSE06": {"on_each_member's_sign": {"agree": 5, "disagree": 0}, "on_each_pair's_order": {"agree": 10, "disagree": 0}, "mean_difference": -0.46, "mean_absolute_difference_as_percent_of_the_mean_size": 3.6, "mean_absolute_difference_in_changes_between_members_as_percent_of_their_mean_size": 3.3}}}]}